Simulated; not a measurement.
{"material": "I4/mmm WSi₂(110) on P-3m1 SrMg₂As₂(0001)", "family": "metals on semiconductors and insulators", "design": {"substrate": "SrMg2As2", "film": "WSi2", "fit": 1}, "method": "One abrupt interface between two stoichiometric slabs in vacuum, at 0 K, with the film strained to the substrate. Indices are on the axes of each space group's standard setting. Each crystal was relaxed beforehand in r²SCAN+rVV10 in VASP. The learned potential PET-MAD ranked its faces and endings, and with D3 chose the arrangement, and but for magnetic metals and some other magnets set the film's thinning and inner displacements and each slab's far face, which DFT holds as they are. r²SCAN+rVV10 in our DFT code (PAW, 480 eV, dipole correction) relaxed up to 6 Å on each side of the interface, and the same atoms of each slab alone, for up to three pairs of endings. The values are those of the pair with the highest work of separation less the cost of its two cuts, which is the potential's less what the bare slabs gain in DFT. Band edges are those of the unstrained bulk crystals in HSE06, plus any spin–orbit shift from r²SCAN in VASP, lined up by the atoms' potentials in each slab's middle, and followed to the interface along any field there.", "check_against_measurements": {"summary": "The barriers were compared with published measurements on 249 pairs, whatever face was measured and with a pair's two barriers related by its measured gap, and were 0.45 eV off for electrons and 0.53 for holes (root mean square), with the largest misses on wide gaps. Their differences between two substrates under one metal beat predicting none, though for electrons only narrowly without the gaps of over 5 eV, but those between two metals on one substrate didn't: they were 0.44 eV off against 0.38, though 70% of those measured at 0.2 eV or more had the right sign. The works were compared with those of 62 pairs, mostly from liquid drops on ceramics or glass and then raised by 28% (the median by which the solid metals' calculated surface energies exceed their liquids' measured surface tensions), and were 0.76 J/m² too high on average, most of all on nitrides, SiC and diamond, and their differences were worse than predicting none (1.04 against 0.54 J/m²). The dipole is unchecked. Where two metals' barriers were calculated to differ by 0.65 eV or more, the measured difference was typically a third of that, so a ranking of metals is the calculation's, and may not hold in real contacts. The 25 electron barriers that were calculated at 0.6 eV or less, with 1.5 eV or more for holes, were 0.5 eV too low on average. About a fifth of the library was added after this comparison: most of its magnets, ordered alloys and semimetals, every crystal of over 24 atoms, and those with Pr, Nd or a noble gas. Eleven electron barriers with those metals, seven of them Cr's, were then 0.77 eV off, or 0.43 without Cr on BN, which was 2.2 eV too low. Three more were stopped unfinished.", "properties": {"electron barrier": {"bar": "missed, with an error in a change of substrate of 0.63 eV, against a bar of 0.40 and 1.31 for predicting no change", "least_change_taken_as_resolved": "0.65 eV"}, "hole barrier": {"bar": "missed, with an error in a change of substrate of 0.80 eV, against a bar of 0.40 and 1.71 for predicting no change", "least_change_taken_as_resolved": "0.8 eV"}}, "failed": {"a barrier's change between two metals on one substrate": "an error of 0.44 eV, against a bar of 0.40 and 0.38 for predicting no change", "work of separation": "an error in a change of 1.04 J/m², against a bar of 0.45 and 0.54 for predicting no change"}}, "known_limit": "Against measurements of liquid metals on crystals with a gap, this method's works of separation did worse than predicting no change. They are those of ideal, clean faces, and can be many times the measured ones, above all on diamond, SiC and nitrides.", "warnings": ["Nothing tests how far the two crystals would react in time, or whether this interface could be grown. Other faces, endings or oxygen contents can give very different values."], "substrate": {"formula": "SrMg2As2", "space_group": "P-3m1", "lattice_lengths_A": [4.402, 4.402, 7.389], "face": "(0001)", "cells_in_the_ending": 1, "outer_planes_before_relaxing": "Mg, As at 0.8 Å, Sr at 2.7 Å", "on_the_relaxed_bare_face": "each element's outermost atom lies at a depth of 0.0 Å for Mg, 0.6 Å for As and 2.6 Å for Sr", "hse06_gap_eV": 1.86, "r2scan_rvv10_gap_without_spin_orbit_coupling_eV": 1.7, "spin_orbit_coupling_included": true, "bare_ionisation_energy_eV": 4.18, "bare_electron_affinity_eV": 2.32}, "film": {"formula": "WSi2", "space_group": "I4/mmm", "lattice_lengths_A": [3.204, 3.204, 7.795], "face": "(110)", "cells_in_the_ending": 1, "outer_planes_before_relaxing": "WSi₂, WSi₂ at 2.3 Å", "on_the_relaxed_bare_face": "each element's outermost atom lies at a depth of 0.0 Å for Si and 0.2 Å for W", "note": "The lattice lengths are the unstrained crystal's, and the bare levels the strained film's.", "bare_work_function_eV": 4.31}, "fit": "1 cell of WSi₂(110) on 1 of SrMg₂As₂(0001), with [1-1-1] along [11-20], in 16.8 Å² and 33 atoms; the film is strained by −2.2% and −2.8% in the plane and +0.7% along its normal", "values": {"electron_barrier_eV": 0.41, "hole_barrier_eV": 1.44, "work_of_separation_J_per_m2": 1.54, "shortest_distance_across_A": 2.55, "interface_dipole_eV": 1.57}, "standard_errors": {}, "definitions": {"electron_barrier_eV": "The substrate's conduction edge less the Fermi level.", "hole_barrier_eV": "The Fermi level less the substrate's valence edge.", "work_of_separation_J_per_m2": "The energy to part the interface into two relaxed slabs, with the film still strained.", "shortest_distance_across_A": "The shortest distance between an atom of the substrate and one of the film.", "interface_dipole_eV": "How far joining raises the film's levels against the substrate's, from where a common vacuum level puts them."}, "search": ["the learned potential PET-MAD, with D3's dispersion, relaxed 32 placings, and has a work of separation of 2.00 J/m² for this one", "SrMg₂As₂ ends, before relaxing and in one cell of its face, in Mg, As at 0.8 Å, Sr at 2.7 Å", "WSi₂ ends, before relaxing and in one cell of its face, in WSi₂, WSi₂ at 2.3 Å"], "other_endings": [], "bonding": "shortest distance across 2.55 Å (Si–Mg, the film's atom first); contacts within 1.17 times their covalent radii and 0.7 Å of both atoms' shortest: Si–Mg 11.9 per nm² at 2.55–2.92 Å, W–As 6.0 per nm² at 3.03 Å, W–Mg 6.0 per nm² at 3.23 Å", "structure": {"cell_A": [[4.402, 0.0, 0.0], [-2.201, 3.812, 0.0], [0.0, 0.0, 48.0]], "symbols": "Mg As Sr As Mg Mg As Sr As Mg Mg As Sr As Mg W Si Si W Si Si W Si Si W Si Si W Si Si W Si Si", "substrate_atoms": 15, "positions_from_the_learned_potential_A": [[2.2, 1.27, 7.19], [-0.0, 2.54, 7.77], [0.0, 0.0, 9.78], [2.2, 1.27, 11.7], [-0.0, 2.54, 12.51], [2.2, 1.27, 14.41], [-0.0, 2.54, 15.21], [0.0, 0.0, 17.15], [2.2, 1.27, 19.09], [-0.0, 2.54, 19.9], [2.2, 1.27, 21.8], [-0.0, 2.54, 22.63], [0.01, 0.01, 24.5], [2.22, 1.28, 26.51], [0.07, 2.58, 27.04], [0.6, 2.87, 40.62], [0.62, 0.35, 40.81], [2.78, 1.6, 40.81], [1.7, 0.97, 38.4], [-0.51, 2.24, 38.48], [1.71, 3.52, 38.48], [0.6, 2.88, 36.18], [0.6, 0.34, 36.18], [2.8, 1.6, 36.18], [1.7, 0.97, 33.91], [-0.5, 2.25, 33.93], [1.7, 3.52, 33.93], [0.6, 2.88, 31.67], [0.59, 0.33, 31.62], [2.79, 1.6, 31.66], [1.71, 0.98, 29.38], [-0.5, 2.24, 29.52], [1.7, 3.51, 29.31]], "relaxed_positions_A": [[2.2, 1.27, 7.19], [-0.0, 2.54, 7.77], [0.0, 0.0, 9.78], [2.2, 1.27, 11.7], [0.0, 2.54, 12.51], [2.2, 1.27, 14.41], [0.0, 2.54, 15.21], [0.0, 0.0, 17.15], [2.2, 1.27, 19.09], [0.0, 2.54, 19.9], [2.2, 1.27, 21.8], [0.01, 2.54, 22.6], [0.05, 0.01, 24.52], [2.3, 1.29, 26.48], [0.14, 2.58, 27.06], [0.55, 2.87, 40.7], [0.57, 0.34, 40.89], [2.72, 1.59, 40.89], [1.64, 0.97, 38.48], [-0.56, 2.23, 38.56], [1.65, 3.51, 38.56], [0.54, 2.87, 36.26], [0.55, 0.33, 36.26], [2.74, 1.6, 36.26], [1.64, 0.97, 33.97], [-0.56, 2.24, 33.98], [1.65, 3.51, 33.99], [0.54, 2.87, 31.71], [0.54, 0.33, 31.67], [2.73, 1.6, 31.68], [1.65, 0.98, 29.43], [-0.55, 2.25, 29.49], [1.64, 3.52, 29.39]], "largest_force_eV_per_A": 0.039}, "run_times": ["structure search with the learned potential PET-MAD and D3 (33 atoms): 82 s on 16 vCPUs (Intel Xeon).", "r²SCAN+rVV10 potentials and edges of a bulk crystal in our DFT code (5 atoms): 5 s on 16 vCPUs (AMD EPYC).", "HSE06 band edges of a bulk crystal in our DFT code (5 atoms): 12 s on 16 vCPUs (AMD EPYC).", "r²SCAN+rVV10 relaxation of a slab in our DFT code, 3 runs (15 to 33 atoms): 15 to 85 s each on 16 vCPUs (AMD EPYC).", "r²SCAN+rVV10 single point of a slab in our DFT code, 3 runs (15 to 33 atoms): 10 to 56 s each on 16 vCPUs (AMD EPYC)."]}